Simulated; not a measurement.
{"series": "Wet etching by HF with acetic acid, with 3 further water molecules: Si(OH)₃ bound to N", "what_changes": "the group that leaves", "about": "These values are gathered from the members' own records, and the series may have further members that aren't given here. A pair of members is compared in the methods that have both. The methods disagree on it if two put it in opposite orders, each by more than any stated margin, and it's otherwise too close to tell if one is within that margin. Signs are counted likewise. A percentage is null where the mean size is within the margin. Agreement between methods doesn't show that they're right.", "quantities": [{"quantity": "the free-energy barrier at 25 °C, in kJ/mol, as the largest rise from the separate reactants, their complex or an intermediate", "methods_and_checks": ["Each cluster is a free molecule, whose name gives the bond that breaks after a dash, or as atoms 1 and 2 of its SMILES, and one step's rate isn't a film's etch rate. The functionals' values are def2-TZVPD single points by PySCF 2.15.1, in SMD water unless another continuum is named, on B3LYP-D4's structures, which a learned potential proposed, and with B3LYP-D4's vibrations. Any CCSD(T) is Psi4 1.11's DLPNO, with MP2's correction to the basis limit and ωB97M-V's solvation. The separate reactants are the cluster alone, and the etchant with its waters, each at 1 mol/L but for water, which is pure. Every method's barrier is along the path whose top is the lowest found by ωB97M-V, though it may start from a minimum beside that path, and every method's highest free energy is on that same path, which needn't be the lowest by the other methods. These calculations missed their check against measurements. ωB97M-V's barriers are 13 kJ/mol (17%) off on average for molecules in water, and order 49 of 53 clearly different pairs rightly, but its differences are about as far off as the measured ones are large. Against films' etch rates it's 27 kJ/mol (30%) off for Si, Ge and their compounds, and 44 (54%) too low for metals' oxides. It orders only 24 of 35 clear pairs of films rightly, and wrongly makes nitride faster than silica in dilute HF, and Ge slower than Si in H₂O₂.", "The etchant's parts start together, and the cost of bringing them together from a dilute bath is left out."], "members": [{"member": "Si(OH)₃–NH₂", "note": "Associative. Its zero leaves out the coming together of C₂H₄O₂ and HF from a dilute bath, whose free energy is +5 kJ/mol by ωB97M-V at 1 mol/L, from three waters round each.", "ωB97M-V": 13.6, "PBE0-D3(BJ)": 17.6, "r²SCAN-D4": 14.2, "LC-ωPBE-D3(BJ)": 19.5, "ωB97M-V in C-PCM": 16.3}, {"member": "Si(OH)₃–NHSiH₃", "note": "Associative. Its zero leaves out the coming together of C₂H₄O₂ and HF from a dilute bath, whose free energy is +5 kJ/mol by ωB97M-V at 1 mol/L, from three waters round each.", "ωB97M-V": 36.2, "PBE0-D3(BJ)": 36.8, "r²SCAN-D4": 30.0, "LC-ωPBE-D3(BJ)": 36.3, "ωB97M-V in C-PCM": 37.7}, {"member": "Si(OH)₃–N(SiH₃)₂", "note": "Associative. Its zero leaves out the coming together of C₂H₄O₂ and HF from a dilute bath, whose free energy is +5 kJ/mol by ωB97M-V at 1 mol/L, from three waters round each.", "ωB97M-V": 63.4, "PBE0-D3(BJ)": 64.8, "r²SCAN-D4": 54.1, "LC-ωPBE-D3(BJ)": 65.3, "ωB97M-V in C-PCM": 71.8}], "agreement": {"margin": 4.0, "all methods": {"on_each_member's_sign": {"agree": 3, "disagree": 0}, "on_each_pair's_order": {"agree": 3, "disagree": 0}}, "PBE0-D3(BJ) against ωB97M-V": {"on_each_member's_sign": {"agree": 3, "disagree": 0}, "on_each_pair's_order": {"agree": 3, "disagree": 0}, "mean_difference": 2.0, "mean_absolute_difference_as_percent_of_the_mean_size": 5.3, "mean_absolute_difference_in_changes_between_members_as_percent_of_their_mean_size": 6.8}, "r²SCAN-D4 against ωB97M-V": {"on_each_member's_sign": {"agree": 3, "disagree": 0}, "on_each_pair's_order": {"agree": 3, "disagree": 0}, "mean_difference": -4.97, "mean_absolute_difference_as_percent_of_the_mean_size": 14.2, "mean_absolute_difference_in_changes_between_members_as_percent_of_their_mean_size": 19.9}, "LC-ωPBE-D3(BJ) against ωB97M-V": {"on_each_member's_sign": {"agree": 3, "disagree": 0}, "on_each_pair's_order": {"agree": 3, "disagree": 0}, "mean_difference": 2.63, "mean_absolute_difference_as_percent_of_the_mean_size": 7.0, "mean_absolute_difference_in_changes_between_members_as_percent_of_their_mean_size": 11.6}, "ωB97M-V in C-PCM against ωB97M-V": {"on_each_member's_sign": {"agree": 3, "disagree": 0}, "on_each_pair's_order": {"agree": 3, "disagree": 0}, "mean_difference": 4.2, "mean_absolute_difference_as_percent_of_the_mean_size": 11.1, "mean_absolute_difference_in_changes_between_members_as_percent_of_their_mean_size": 13.9}}}, {"quantity": "the path's highest free energy above the separate reactants at 25 °C, in kJ/mol", "methods_and_checks": ["Each cluster is a free molecule, whose name gives the bond that breaks after a dash, or as atoms 1 and 2 of its SMILES, and one step's rate isn't a film's etch rate. The functionals' values are def2-TZVPD single points by PySCF 2.15.1, in SMD water unless another continuum is named, on B3LYP-D4's structures, which a learned potential proposed, and with B3LYP-D4's vibrations. Any CCSD(T) is Psi4 1.11's DLPNO, with MP2's correction to the basis limit and ωB97M-V's solvation. The separate reactants are the cluster alone, and the etchant with its waters, each at 1 mol/L but for water, which is pure. Every method's barrier is along the path whose top is the lowest found by ωB97M-V, though it may start from a minimum beside that path, and every method's highest free energy is on that same path, which needn't be the lowest by the other methods. These calculations missed their check against measurements. ωB97M-V's barriers are 13 kJ/mol (17%) off on average for molecules in water, and order 49 of 53 clearly different pairs rightly, but its differences are about as far off as the measured ones are large. Against films' etch rates it's 27 kJ/mol (30%) off for Si, Ge and their compounds, and 44 (54%) too low for metals' oxides. It orders only 24 of 35 clear pairs of films rightly, and wrongly makes nitride faster than silica in dilute HF, and Ge slower than Si in H₂O₂.", "The etchant's parts start together, and the cost of bringing them together from a dilute bath is left out."], "members": [{"member": "Si(OH)₃–NH₂", "ωB97M-V": 1.8, "PBE0-D3(BJ)": 0.4, "r²SCAN-D4": -6.8, "LC-ωPBE-D3(BJ)": 1.7, "ωB97M-V in C-PCM": 1.5}, {"member": "Si(OH)₃–NHSiH₃", "ωB97M-V": 36.2, "PBE0-D3(BJ)": 36.8, "r²SCAN-D4": 30.0, "LC-ωPBE-D3(BJ)": 36.3, "ωB97M-V in C-PCM": 37.7}, {"member": "Si(OH)₃–N(SiH₃)₂", "ωB97M-V": 63.4, "PBE0-D3(BJ)": 64.8, "r²SCAN-D4": 54.1, "LC-ωPBE-D3(BJ)": 65.3, "ωB97M-V in C-PCM": 71.8}], "agreement": {"margin": 4.0, "all methods": {"on_each_member's_sign": {"agree": 2, "disagree": 0, "too_close_to_tell": 1}, "on_each_pair's_order": {"agree": 3, "disagree": 0}}, "PBE0-D3(BJ) against ωB97M-V": {"on_each_member's_sign": {"agree": 2, "disagree": 0, "too_close_to_tell": 1}, "on_each_pair's_order": {"agree": 3, "disagree": 0}, "mean_difference": 0.2, "mean_absolute_difference_as_percent_of_the_mean_size": 3.4, "mean_absolute_difference_in_changes_between_members_as_percent_of_their_mean_size": 4.5}, "r²SCAN-D4 against ωB97M-V": {"on_each_member's_sign": {"agree": 2, "disagree": 0, "too_close_to_tell": 1}, "on_each_pair's_order": {"agree": 3, "disagree": 0}, "mean_difference": -8.03, "mean_absolute_difference_as_percent_of_the_mean_size": 23.8, "mean_absolute_difference_in_changes_between_members_as_percent_of_their_mean_size": 5.0}, "LC-ωPBE-D3(BJ) against ωB97M-V": {"on_each_member's_sign": {"agree": 2, "disagree": 0, "too_close_to_tell": 1}, "on_each_pair's_order": {"agree": 3, "disagree": 0}, "mean_difference": 0.633, "mean_absolute_difference_as_percent_of_the_mean_size": 2.1, "mean_absolute_difference_in_changes_between_members_as_percent_of_their_mean_size": 3.2}, "ωB97M-V in C-PCM against ωB97M-V": {"on_each_member's_sign": {"agree": 2, "disagree": 0, "too_close_to_tell": 1}, "on_each_pair's_order": {"agree": 3, "disagree": 0}, "mean_difference": 3.2, "mean_absolute_difference_as_percent_of_the_mean_size": 10.1, "mean_absolute_difference_in_changes_between_members_as_percent_of_their_mean_size": 14.1}}}]}